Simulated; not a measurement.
{"formula": "PtIn5", "space_group": "I4/mcm", "property": "plasma frequency and Fermi velocity", "method": {"name": "r²SCAN", "program": "The DFT code and BoltzTraP2 26.3.1", "known_error": "In our tests on 28 metals, its plasma frequencies missed the measured ones by 13% in the median and were mostly too high, most of all in the magnets Fe and FeSn, at 1.7 and 2.6 times the measured."}, "notes": ["BoltzTraP2 interpolated the bands from 3610 irreducible k-points. The sums over the Fermi surface are at 300 K, without spin–orbit coupling. The plasma frequency is Drude's, unscreened. All electrons are taken to have one mean free path λ, which isn't calculated. Correlations that make electrons heavier are left out."], "values": {"plasma_frequency_eV": 4.32, "rms_fermi_velocity_1e5_m_per_s": 9.64, "resistivity_times_mean_free_path_1e-16_ohm_m2": 26.8, "lowest_plasma_frequency_eV": 3.27, "highest_plasma_frequency_eV": 5.89, "resistivity_times_mean_free_path_along_best_axis_1e-16_ohm_m2": 15.9, "resistivity_times_mean_free_path_along_worst_axis_1e-16_ohm_m2": 41.0}, "structure": {"cell": {"a": 7.107, "c": 10.995}, "sites": [["Pt", "4a", 0, 0, 0.25], ["In", "4c", 0, 0, 0], ["In", "16l", 0.1502, 0.6502, 0.1426]], "relaxed_in": "r²SCAN", "starting_structure": "a guess, made by putting other elements into a known structure and scaling its cell"}, "ground_state": {"method": "r²SCAN", "program": "dft", "energy_above_hull_meV_per_atom": 39, "magnetic_order": "none"}, "notes_on_the_results": {"notes": ["The plasma frequency is 3.27 eV in the ab plane and 5.89 along c, with a root mean square of 4.32. On their own k-mesh, these sums have 0.18 states per eV and atom at the Fermi level.", "The resistivity times λ is 41.0 × 10⁻¹⁶ Ω m² in the ab plane and 15.9 along c, with a harmonic mean of 26.8."]}, "run_times": {"this_property": ["r²SCAN single point with band energies (12 atoms, 200 k-points, bands at 40 k-points): 23 s on 4 vCPUs (Intel Xeon).", "r²SCAN single point with band energies, 12 runs (12 atoms, 200 k-points): from 12 s (bands at 84 k-points) to 78 s (bands at 1,195 k-points) on 16 vCPUs, summing to 8.4 min.", "BoltzTraP2, band interpolation and Boltzmann transport, 5 runs (12 atoms): from 6 s (5 bands, 40 irreducible k-points) to 29 s (6 bands, 1,195 irreducible k-points) on 4 vCPUs (Intel Xeon), summing to 73 s.", "BoltzTraP2, band interpolation and Boltzmann transport (12 atoms, 6 bands, 3,610 irreducible k-points): 67 s on 32 vCPUs (AMD EPYC).", "Together these used 2.9 vCPU-hours."]}}